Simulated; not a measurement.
{"property": "segregation of a dopant, solute or vacancy to a planar fault", "host": "InN", "host_structure": "wurtzite", "fault": "I1 stacking fault on (0 0 0 1)", "guest": "Mg on a site of In, at a charge of −1", "series": ["Guests on sites of In at the I1 stacking fault on (0 0 0 1) in wurtzite InN"], "definition": "A segregation energy is that of the cell with the guest at a site, less that with it at the reference, 12.5 Å from the fault's middle. A negative one means that the fault binds the guest. The cell has a uniform background of opposite charge, and no free carriers. The record is for this charge alone, which needn't be the stable one. The fault is polar: in r²SCAN an electron's potential energy steps by −0.099 eV across it, as the height rises towards the cation face. So a negative guest lies 0.099 eV higher anywhere below the fault, until free carriers screen the step. Its energies are shifted to count from the crystal on the other side, with the repeated cell's own field taken out. Every method takes r²SCAN's step, so they agree more than they otherwise would.", "method": "r²SCAN, with plane waves and PAW, in a fixed periodic cell of 216 sites, in which the faults lie 26 Å apart and the guest 12.3 Å from its images. The learned potential PET-MAD, which knows no charge, relaxed 24 starts, with the guest or its neighbours pushed off each site. r²SCAN relaxed every atom, from each ideal site, shaken and without symmetry. The plane waves faded out smoothly about a cutoff of 510 eV, with Gaussian smearing of 0.01 eV, and energies are taken to zero width. The k-mesh was 2×2×1, shifted off Γ. The DFT code's search for lower electronic states ran on each final structure, and included magnetic ones. HSE06 and PBEsol repeated the main sites as single points on r²SCAN's structures, at 480 and 480 eV. The structures were scaled by 0.998 for PBEsol, which brings the pure host to that functional's own volume. There is no spin–orbit coupling, and no vibration or temperature. Neighbours are listed out to 2.64 Å, or to 1.22 times the nearest one's distance if that is more.", "known_errors": "No segregation energy has been checked against a measurement. Wider or longer cells moved ten guests' energies by 0.003 eV (3%) on average, and at most by 0.019. A search with about three times the starts, and harder shakes, changed one of 32 cases drawn at random by over 0.01 eV: an interstitial H, by 0.08. None of those guests had a lone pair.", "segregation_energy_on_the_site_nearest_the_fault's_middle_eV": {"r2SCAN": 0.094, "HSE06": 0.095, "PBEsol": 0.09}, "agreement": "The methods agree on the sign. They span 0.005, or 5% of their mean size.", "lowest_site_near_the_fault": {"height_ang": 4.65, "segregation_energy_eV": {"r2SCAN": 0.0, "HSE06": -0.004, "PBEsol": 0.004}}, "sites": [{"height_ang": -1.09, "segregation_energy_eV": {"r2SCAN": 0.094, "HSE06": 0.095, "PBEsol": 0.09}, "r2SCAN": {"without_the_guest": {"stacking": "cubic", "neighbours_ang": "3 N at 2.163, 1 N at 2.176", "bader_charge_e": 1.55}, "neighbours_ang": "3 N at 2.106, 1 N at 2.118", "move_off_the_site_ang": 0.01, "bader_charge_e": 1.7, "gap_on_a_mesh_that_misses_the_band_edges_eV": 1.01}}, {"height_ang": 1.78, "segregation_energy_eV": {"r2SCAN": 0.023, "HSE06": 0.023, "PBEsol": 0.025}, "r2SCAN": {"without_the_guest": {"stacking": "hexagonal", "neighbours_ang": "3 N at 2.164, 1 N at 2.170", "bader_charge_e": 1.54}, "neighbours_ang": "4 N at 2.107", "move_off_the_site_ang": 0.02, "bader_charge_e": 1.7, "gap_on_a_mesh_that_misses_the_band_edges_eV": 1.04}}, {"height_ang": -3.95, "segregation_energy_eV": {"r2SCAN": 0.102}, "r2SCAN": {"without_the_guest": {"stacking": "hexagonal", "neighbours_ang": "3 N at 2.162, 1 N at 2.169", "bader_charge_e": 1.55}, "neighbours_ang": "3 N at 2.106, 1 N at 2.110", "move_off_the_site_ang": 0.01, "bader_charge_e": 1.7, "gap_on_a_mesh_that_misses_the_band_edges_eV": 0.99}}, {"height_ang": 4.65, "segregation_energy_eV": {"r2SCAN": 0.0, "HSE06": -0.004, "PBEsol": 0.004}, "r2SCAN": {"without_the_guest": {"stacking": "hexagonal", "neighbours_ang": "3 N at 2.162, 1 N at 2.170", "bader_charge_e": 1.55}, "neighbours_ang": "3 N at 2.106, 1 N at 2.111", "move_off_the_site_ang": 0.01, "bader_charge_e": 1.7, "gap_on_a_mesh_that_misses_the_band_edges_eV": 1.05}}, {"height_ang": 10.37, "segregation_energy_eV": {"r2SCAN": 0.0}, "r2SCAN": {"without_the_guest": {"stacking": "hexagonal", "neighbours_ang": "3 N at 2.162, 1 N at 2.170", "bader_charge_e": 1.55}, "neighbours_ang": "3 N at 2.106, 1 N at 2.111", "move_off_the_site_ang": 0.01, "bader_charge_e": 1.7, "gap_on_a_mesh_that_misses_the_band_edges_eV": 1.01}}, {"height_ang": -12.54, "role": "the reference", "stands_at_eV": 0.099, "r2SCAN": {"without_the_guest": {"stacking": "hexagonal", "neighbours_ang": "3 N at 2.162, 1 N at 2.170", "bader_charge_e": 1.55}, "neighbours_ang": "3 N at 2.106, 1 N at 2.111", "move_off_the_site_ang": 0.01, "bader_charge_e": 1.7, "gap_on_a_mesh_that_misses_the_band_edges_eV": 0.99}}], "clean_fault_r2SCAN": {"energy_mJ_per_m2": 40.8, "expansion_along_the_normal_ang": 0.02, "volume_for_each_site_ang3": 15.6}, "perfect_crystal_r2SCAN": {"space_group": "P6_3mc (186)", "unstrained_cell_to_which_the_indices_refer": {"a_ang": 3.548, "b_ang": 3.548, "c_ang": 5.722, "alpha": 90.0, "beta": 90.0, "gamma": 120.0}, "bulk_modulus_at_fixed_shape_and_sites_GPa": 140, "unstrained_gap_eV": 0.08}, "structures_r2SCAN": {"about": "The atoms are those nearest the guest, in Å from it, with z along the fault's normal.", "cell_ang": [[10.643, -6.145, 0.0], [0.0, 12.289, 0.0], [-1.774, 1.024, 25.769]], "at_a_height_of_-1.09_ang": ["Mg 0.000 0.000 0.000", "N 1.728 -0.998 -0.674", "N -1.728 -0.998 -0.674", "N 0.000 1.996 -0.674", "N 0.000 0.000 2.118", "In 1.760 -1.016 -2.818", "In -1.760 -1.016 -2.818", "In 0.000 2.032 -2.818", "In 0.000 -2.014 2.839", "In 1.744 1.007 2.839", "In -1.745 1.007 2.839", "In -1.763 -3.033 -0.009", "In 1.764 -3.033 -0.009", "In -3.508 -0.011 -0.009", "In -1.745 3.044 -0.009", "In 1.745 3.044 -0.009", "In 3.509 -0.011 -0.009", "N 0.000 0.000 -3.571"], "at_the_reference": ["Mg 0.000 0.000 0.000", "N -1.728 -0.998 -0.671", "N 1.729 -0.998 -0.671", "N 0.000 1.996 -0.671", "N 0.000 0.000 2.111", "In -1.744 -1.007 2.821", "In 0.001 2.014 2.821", "In 1.745 -1.007 2.821", "In -1.760 -1.016 -2.816", "In 1.760 -1.016 -2.816", "In 0.000 2.032 -2.816", "In 1.747 3.044 -0.012", "In 3.510 -0.010 -0.012", "In -1.763 -3.035 -0.012", "In 1.763 -3.035 -0.012", "In -3.509 -0.010 -0.012", "In -1.746 3.044 -0.011", "N 0.000 0.000 -3.569"]}, "run_times": ["r²SCAN relaxation of the perfect crystal, in the DFT code (4 atoms): 14 s on 8 vCPUs (AMD EPYC).", "r²SCAN relaxation of a fault, with single points of it and of the perfect crystal, in the DFT code, 2 runs (18 to 34 atoms): 140 to 239 s each on 16 vCPUs (AMD EPYC, Intel Xeon).", "a search of a guest's sites and forms on the learned potential PET-MAD (216 atoms): 117 s on 16 vCPUs (AMD EPYC).", "r²SCAN runs of the wide cell without a guest, in the DFT code, 2 runs (216 atoms): 68 to 761 s each on 16 vCPUs (Intel Xeon).", "r²SCAN relaxation and single point of a guest at one site, in the DFT code, 6 runs (216 atoms): 363 to 1,328 s each on 16 vCPUs (AMD EPYC, Intel Xeon).", "HSE06 single points on r²SCAN's structures, in the DFT code (216 atoms): 123 s on one H100.", "PBEsol search for the perfect crystal's volume, in the DFT code (4 atoms): 5 s on 8 vCPUs (AMD EPYC).", "PBEsol single points on r²SCAN's structures, in the DFT code, 4 runs (216 atoms): 436 to 816 s each on 16 vCPUs (AMD EPYC 9755, Intel Xeon 6975P-C)."]}